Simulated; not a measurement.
{"property": "wetting of a surface by a metal: the energies of its first pseudomorphic layers", "metal": "Al", "substrate": "Rh(100)", "series": ["Whole layers on Rh(100), by the metal", "Whole layers of Al, by the substrate"], "slab": "The slab was cut from the bulk crystal, and its lowest 2 atoms are held. Its cell has 9 atoms.", "method": "Plane-wave PAW DFT, with a dipole correction, a 18×18 k-mesh shifted off Γ and 0.15 eV of Gaussian smearing, from which the energies are extrapolated to none. r²SCAN+rVV10 (cutoff 450 eV) chose the structures. PBEsol (420 eV), rev-vdW-DF2 (420 eV) and RPBE (420 eV) relaxed those again wherever they give a value, with no wider search. Each of these has its own lattice constant. In the DFT code each final energy had a search for lower electronic states with collinear spins, which doesn't try every magnetic order. There is no spin–orbit, zero-point or thermal term, and no vibrations were calculated. The free atom is in each method's lowest state, which needn't be the real atom's.", "search": "Each layer has one atom in the face's smallest cell. It was relaxed from each deep hollow of the best stack so far. Each method then relaxed the best again from a shifted start with no symmetry, while the other places may be saddles. The buried layer began as the first, with its atom and the substrate's top one swapped. The face's smallest cell allows nothing with a longer period, such as a slightly denser or looser layer, a dislocation, a ripple, or an alloy or antiferromagnetic order within a layer, any of which could lie lower. The clean face is unreconstructed too, which favours wetting where the real one reconstructs.", "definitions": "A layer's energy is the best stack's with it less the best without it, for each atom, over the unstrained bulk metal. If the first is negative, a whole layer is lower than large islands on this bare surface, so the metal wets it in equilibrium. If it's positive, this pseudomorphic layer alone doesn't wet.", "known_errors": "This method missed our own mark against measurements. In r²SCAN+rVV10 the first layer's sign gave the observed growth in 29 of 35 pairs, and wrongly said 'wets' in 1 and 'does not wet' in 5, while guessing that metals alone are wetted gets 29. Most of the latter misses are cobalt's. Real growth needn't be in equilibrium, and no nitride or carbide was among those pairs. On twelve of their own faces, metals' layers, which should be zero, were within 0.04 eV of it (about 1% of their cohesive energies). The smallest cell can hold a layer that isn't stable. Growing a stack layer by layer can miss a lower one. ", "layers'_energies_over_the_bulk_metal_eV": {"layer 1": {"r²SCAN+rVV10": -1.46, "PBEsol": -1.39, "rev-vdW-DF2": -1.38, "RPBE": -1.23}, "layer 2": {"r²SCAN+rVV10": -0.15, "PBEsol": -0.14, "rev-vdW-DF2": -0.16, "RPBE": -0.16}, "layer 3": {"r²SCAN+rVV10": 0.01, "PBEsol": 0.01, "rev-vdW-DF2": 0.01, "RPBE": 0.0}}, "agreement_on_the_sign": {"layer 1": "all 4 methods agree", "layer 2": "all 4 methods agree", "layer 3": "too close to tell, as a value is within 0.04 eV of zero"}, "first_layer's_change_of_the_surface_energy_J_per_m2": {"r²SCAN+rVV10": -3.26, "PBEsol": -3.12, "rev-vdW-DF2": -3.03, "RPBE": -2.65}, "first_layer's_binding_against_free_atoms_eV": {"r²SCAN+rVV10": 5.2, "PBEsol": 5.2, "rev-vdW-DF2": 4.72, "RPBE": 4.39}, "first_layer_buried_under_the_substrate's_top_layer_over_lying_on_it_eV": {"r²SCAN+rVV10": -0.46, "PBEsol": -0.39, "rev-vdW-DF2": -0.41, "RPBE": -0.57}, "free_atom's_unpaired_electrons": {"r²SCAN+rVV10": 1.0, "PBEsol": 1.0, "rev-vdW-DF2": 1.0, "RPBE": 1.0}, "bulk_metal_cohesive_energy_eV": {"r²SCAN+rVV10": 3.74, "PBEsol": 3.81, "rev-vdW-DF2": 3.35, "RPBE": 3.16}, "in_r²SCAN+rVV10": {"surface_cell_ang": [[2.679, 0.0], [0.0, 2.679]], "bulk_metal": "fcc, with a = 3.990 Å", "principal_strains_of_the_layers_percent": {"against its own fcc (100)": [-5.0, -5.0]}, "clean_slab": {"work_function_eV": 5.19}, "with 1 layer": {"neighbours_beneath_from_the_first_layer_up": ["4 Rh at 2.52 Å, and straight above Rh at a depth of 3.63 Å"], "bader_charges_from_the_first_layer_up_e": [1.47], "Hirshfeld_moments_from_the_first_layer_up_muB": [0.0], "work_function_eV": 4.63, "atoms_ang": ["Rh 0.000 0.000 2.000", "Rh 1.339 1.339 3.894", "Rh 0.000 0.000 5.781", "Rh 1.339 1.339 7.687", "Rh 0.000 0.000 9.577", "Rh 1.339 1.339 11.474", "Rh 0.000 0.000 13.376", "Rh 1.339 1.339 15.241", "Rh 0.000 0.000 17.207", "Al 1.339 1.339 18.869"]}, "with 2 layers": {"neighbours_beneath_from_the_first_layer_up": ["4 Rh at 2.54 Å, and straight above Rh at a depth of 3.64 Å", "4 Al at 2.88 Å, and straight above Rh at a depth of 3.87 Å"], "bader_charges_from_the_first_layer_up_e": [1.44, -0.09], "Hirshfeld_moments_from_the_first_layer_up_muB": [0.0, 0.0], "work_function_eV": 4.6, "atoms_ang": ["Rh 0.000 0.000 2.000", "Rh 1.339 1.339 3.894", "Rh 0.000 0.000 5.781", "Rh 1.339 1.339 7.687", "Rh 0.000 0.000 9.576", "Rh 1.339 1.339 11.472", "Rh 0.000 0.000 13.374", "Rh 1.339 1.339 15.250", "Rh 0.000 0.000 17.196", "Al 1.339 1.339 18.892", "Al 2.678 2.678 21.062"]}, "with 3 layers": {"neighbours_beneath_from_the_first_layer_up": ["4 Rh at 2.53 Å, and straight above Rh at a depth of 3.63 Å", "4 Al at 2.88 Å, and straight above Rh at a depth of 3.86 Å", "4 Al at 2.86 Å, and straight above Al at a depth of 4.32 Å"], "bader_charges_from_the_first_layer_up_e": [1.49, -0.14, 0.02], "Hirshfeld_moments_from_the_first_layer_up_muB": [0.0, 0.0, 0.0], "work_function_eV": 4.34, "atoms_ang": ["Rh 0.000 0.000 2.000", "Rh 1.339 1.339 3.894", "Rh 0.000 0.000 5.779", "Rh 1.339 1.339 7.683", "Rh -0.001 -0.001 9.570", "Rh 1.338 1.338 11.465", "Rh -0.002 -0.002 13.365", "Rh 1.338 1.338 15.240", "Rh -0.002 -0.002 17.189", "Al 1.338 1.338 18.872", "Al 2.677 2.677 21.048", "Al 4.017 4.017 23.190"]}, "with the buried layer": {"top_atoms_ang": ["Rh 0.000 0.000 13.356", "Rh 1.339 1.339 15.274", "Al 0.000 0.000 17.060", "Rh 1.339 1.339 18.715"]}}, "run_times": ["r²SCAN+rVV10 relaxation of a bulk metal in the DFT code, 2 runs (1 atoms): 7 to 9 s each on 8 vCPUs (AMD EPYC).", "r²SCAN+rVV10 relaxation of a clean slab (9 atoms): 173 s on 16 vCPUs (AMD EPYC).", "r²SCAN+rVV10 relaxation of whole layers, with the search for lower states, in the DFT code, 4 runs (10 to 12 atoms): 95 to 193 s each on 8 vCPUs (AMD EPYC).", "r²SCAN+rVV10 relaxation of whole layers from a shifted start, with no symmetry, in the DFT code, 8 runs (10 to 12 atoms): 54 to 145 s each on 8 vCPUs (AMD EPYC, Intel Xeon).", "PBEsol relaxation of a bulk metal in the DFT code, 2 runs (1 atoms): 5 to 8 s each on 8 vCPUs (AMD EPYC).", "PBEsol relaxation of a clean slab (9 atoms): 12 s on 16 vCPUs (AMD EPYC).", "PBEsol relaxation of whole layers, with the search for lower states, in the DFT code, 4 runs (10 to 12 atoms): 38 to 97 s each on 8 vCPUs (AMD EPYC).", "PBEsol relaxation of whole layers from a shifted start, with no symmetry, in the DFT code, 4 runs (10 to 12 atoms): 31 to 81 s each on 8 vCPUs (AMD EPYC, Intel Xeon).", "rev-vdW-DF2 relaxation of a bulk metal in the DFT code, 2 runs (1 atoms): 6 to 8 s each on 8 vCPUs (AMD EPYC).", "rev-vdW-DF2 relaxation of a clean slab (9 atoms): 9 s on 16 vCPUs (AMD EPYC).", "rev-vdW-DF2 relaxation of whole layers, with the search for lower states, in the DFT code, 4 runs (10 to 12 atoms): 45 to 82 s each on 8 vCPUs (AMD EPYC).", "rev-vdW-DF2 relaxation of whole layers from a shifted start, with no symmetry, in the DFT code, 4 runs (10 to 12 atoms): 34 to 52 s each on 8 vCPUs (AMD EPYC).", "RPBE relaxation of a bulk metal in the DFT code, 2 runs (1 atoms): 6 to 8 s each on 8 vCPUs (AMD EPYC).", "RPBE relaxation of a clean slab (9 atoms): 9 s on 16 vCPUs (AMD EPYC).", "RPBE relaxation of whole layers, with the search for lower states, in the DFT code, 4 runs (10 to 12 atoms): 42 to 101 s each on 8 vCPUs (AMD EPYC).", "RPBE relaxation of whole layers from a shifted start, with no symmetry, in the DFT code, 4 runs (10 to 12 atoms): 37 to 50 s each on 8 vCPUs (AMD EPYC).", "r²SCAN+rVV10 single point of a clean slab, with the search for lower states, in the DFT code (9 atoms): 136 s on 16 vCPUs (AMD EPYC).", "r²SCAN+rVV10 states of a free atom in the DFT code (1 atoms): 222 s on 8 vCPUs (AMD EPYC).", "PBEsol single point of a clean slab, with the search for lower states, in the DFT code (9 atoms): 62 s on 16 vCPUs (AMD EPYC).", "PBEsol states of a free atom in the DFT code (1 atoms): 65 s on 8 vCPUs (AMD EPYC).", "rev-vdW-DF2 single point of a clean slab, with the search for lower states, in the DFT code (9 atoms): 45 s on 16 vCPUs (AMD EPYC).", "rev-vdW-DF2 states of a free atom in the DFT code (1 atoms): 147 s on 8 vCPUs (AMD EPYC).", "RPBE single point of a clean slab, with the search for lower states, in the DFT code (9 atoms): 43 s on 16 vCPUs (AMD EPYC).", "RPBE states of a free atom in the DFT code (1 atoms): 41 s on 8 vCPUs (AMD EPYC)."]}